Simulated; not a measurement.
{"series": "In at the grain boundaries of Ru (hcp)", "what_changes": "the boundary", "about": "These values are gathered from the members' own records, and the series may have further members that aren't given here. A pair of members is compared in the methods that have both. The methods disagree on it if two put it in opposite orders, each by more than any stated margin, and it's otherwise too close to tell if one is within that margin. Signs are counted likewise. A percentage is null where the mean size is within the margin. Agreement between methods doesn't show that they're right.", "quantities": [{"quantity": "segregation energy, in eV: the guest's lowest form at the boundary less its lowest in the bulk, so negative where it's bound", "methods_and_checks": ["r²SCAN relaxations, from a learned potential's search, with the other methods as single points on those structures, scaled to their own lattices. They're at 0 K, with one guest in a small periodic cell. In our tests on 14 cases in metals, twice the area moved the lowest segregation energy by 0.04 eV on average (6% of the mean size, and at most 0.20 eV), and the change in the work of separation by 0.05 eV on average (5% of the mean size, and at most 0.39 eV). Harder searches on other potentials found a form over 0.05 eV lower, in the bulk or at the boundary, in none of 40 random cases, and on the faces in 1 of 40. This sort missed its lab check, of segregation energies in metals. Differences between guests' enthalpies in one metal were off by 0.43 eV, or 139% of their measured size. The median of three of our higher-energy boundaries stood for a polycrystal. Ours is the lowest site's energy at 0 K, while a measurement is made hot, and averages over many sites."], "members": [{"member": "Σ13 (31-40)[0001] symmetric tilt boundary", "r²SCAN": -1.4, "PBEsol": -1.41, "RPBE": -1.35}, {"member": "(10-11)[1-210] symmetric tilt boundary", "r²SCAN": -0.34, "PBEsol": -0.35, "RPBE": -0.34}, {"member": "(11-22)[1-100] symmetric tilt boundary"}, {"member": "(10-13)[1-210] symmetric tilt boundary"}, {"member": "(10-12)[1-210] symmetric tilt boundary", "r²SCAN": -0.68, "PBEsol": -0.7, "RPBE": -0.67}, {"member": "(11-21)[1-100] symmetric tilt boundary"}, {"member": "(20-21)[1-210] symmetric tilt boundary", "r²SCAN": -1.14, "PBEsol": -1.15, "RPBE": -1.08}, {"member": "Σ7 (0001) twist boundary"}, {"member": "Σ7 (21-30)[0001] symmetric tilt boundary", "r²SCAN": -1.81, "PBEsol": -1.85, "RPBE": -1.75}, {"member": "(11-24)[1-100] symmetric tilt boundary", "r²SCAN": -1.31, "PBEsol": -1.35, "RPBE": -1.26}]}, {"quantity": "change in the ideal work of separation, in eV for each guest, when the boundary is parted into two free faces, with the guest in its lowest form on or just under either face", "methods_and_checks": ["r²SCAN relaxations, from a learned potential's search, with the other methods as single points on those structures, scaled to their own lattices. They're at 0 K, with one guest in a small periodic cell. In our tests on 14 cases in metals, twice the area moved the lowest segregation energy by 0.04 eV on average (6% of the mean size, and at most 0.20 eV), and the change in the work of separation by 0.05 eV on average (5% of the mean size, and at most 0.39 eV). Harder searches on other potentials found a form over 0.05 eV lower, in the bulk or at the boundary, in none of 40 random cases, and on the faces in 1 of 40. This sort passed its lab check, of the sign of a guest's effect on cohesion in metals. Most of those measurements are loose, and the size of the change is unchecked."], "members": [{"member": "Σ13 (31-40)[0001] symmetric tilt boundary", "note": "In r²SCAN and RPBE, on the faces, the cell without the guest is magnetic, which may be an artefact.", "r²SCAN": -1.54, "PBEsol": -1.69, "RPBE": -1.49}, {"member": "(10-11)[1-210] symmetric tilt boundary", "r²SCAN": -2.29, "PBEsol": -2.38, "RPBE": -2.18}, {"member": "(11-22)[1-100] symmetric tilt boundary", "note": "In r²SCAN, on the faces, the cell without the guest is magnetic, which may be an artefact.", "r²SCAN": -2.14, "PBEsol": -2.23, "RPBE": -2.04}, {"member": "(10-13)[1-210] symmetric tilt boundary", "note": "In r²SCAN, on the faces, the cell without the guest is magnetic, which may be an artefact.", "r²SCAN": -1.91, "PBEsol": -2.02, "RPBE": -1.84}, {"member": "(10-12)[1-210] symmetric tilt boundary", "r²SCAN": -2.17, "PBEsol": -2.26, "RPBE": -2.08}, {"member": "(11-21)[1-100] symmetric tilt boundary", "note": "In r²SCAN, on the faces, the cell without the guest is magnetic, which may be an artefact.", "r²SCAN": -2.44, "PBEsol": -2.58, "RPBE": -2.38}, {"member": "(20-21)[1-210] symmetric tilt boundary", "note": "In r²SCAN, on the faces, the cell without the guest is magnetic, which may be an artefact.", "r²SCAN": -1.56, "PBEsol": -1.62, "RPBE": -1.49}, {"member": "Σ7 (0001) twist boundary", "r²SCAN": -1.72, "PBEsol": -1.76, "RPBE": -1.64}, {"member": "Σ7 (21-30)[0001] symmetric tilt boundary", "note": "In r²SCAN, PBEsol and RPBE, on the faces, the cell without the guest is magnetic, which may be an artefact.", "r²SCAN": -1.03, "PBEsol": -1.23, "RPBE": -1.08}, {"member": "(11-24)[1-100] symmetric tilt boundary", "note": "In r²SCAN, on the faces, the cell without the guest is magnetic, which may be an artefact.", "r²SCAN": -1.69, "PBEsol": -1.92, "RPBE": -1.77}], "agreement": {"margin": 0.05, "all methods": {"on_each_member's_sign": {"agree": 10, "disagree": 0}, "on_each_pair's_order": {"agree": 42, "disagree": 0, "too_close_to_tell": 3}}, "PBEsol against r²SCAN": {"on_each_member's_sign": {"agree": 10, "disagree": 0}, "on_each_pair's_order": {"agree": 42, "disagree": 0, "too_close_to_tell": 3}, "mean_difference": -0.12, "mean_absolute_difference_as_percent_of_the_mean_size": 6.5, "mean_absolute_difference_in_changes_between_members_as_percent_of_their_mean_size": 14.0}, "RPBE against r²SCAN": {"on_each_member's_sign": {"agree": 10, "disagree": 0}, "on_each_pair's_order": {"agree": 42, "disagree": 0, "too_close_to_tell": 3}, "mean_difference": 0.05, "mean_absolute_difference_as_percent_of_the_mean_size": 4.1, "mean_absolute_difference_in_changes_between_members_as_percent_of_their_mean_size": 13.4}}}]}